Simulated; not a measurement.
{"series": "Reactions of Ru(cymene) in the gas: oxidative addition", "what_changes": "the other molecule", "about": "These values are gathered from the members' own records, and the series may have further members that aren't given here. A pair of members is compared in the methods that have both. The methods disagree on it if two put it in opposite orders, each by more than any stated margin, and it's otherwise too close to tell if one is within that margin. Signs are counted likewise. A percentage is null where the mean size is within the margin. Agreement between methods doesn't show that they're right.", "quantities": [{"quantity": "the reaction's enthalpy at 298 K, in kJ/mol", "methods_and_checks": ["Single points in def2-TZVPD in PySCF, on ωB97X-D3(BJ) structures (or in a few cases ωB97X-V's) that the learned potential OrbMol-v2 proposed, with harmonic thermal terms. Each is one reaction of free molecules in the gas, which was listed by rule, and the pair may react faster in another way. Against measurements on small molecules, ωB97M-V missed three of our five marks. Its reaction enthalpies are off by 7 kJ/mol on average (8%) in 27 cases with no transition metal, which passed, and by 20 (24%) in 14 with one, which missed. Its 16 rates of abstraction are off threefold on average, which passed. Its 12 other rates are off twentyfold, and their changes between like cases by 106%, which missed. The worst are its only two of transition metals: Ti(NMe2)4 with NH3 is ten million times too slow, for no known reason, and Fe(CO)4 with H2, which changes spin, 20,000 times too fast. Its 20 activation energies are off by 7 kJ/mol (42%), which missed. In that order CCSD(T), which lacks that Ti case, is off by 6%, 16%, elevenfold, eightfold and 21%. Four more cases have no calculated rate. Nearly all the rates are of silanes and germanes, and none is of Mo, W, Ru, Rh or Ir, nor of an exchange between centres, a silylation, an addition to an oxo or a transfer of O."], "members": [{"member": "Ru(cymene) + CH3OH → RuH(cymene)(CH3O) (cymene is p-cymene, C10H14) (Ru(cymene) as a triplet)", "note": "Its own record has doubts.", "ωB97M-V": -156.4, "PW6B95-D3(BJ)": -156.9, "PBE0-D3(BJ)": -157.6, "r²SCAN-D4": -199.1}, {"member": "Ru(cymene) + CH4 → RuH(cymene)(CH3) (cymene is p-cymene, C10H14) (Ru(cymene) as a triplet)", "ωB97M-V": -81.7, "PW6B95-D3(BJ)": -76.8, "PBE0-D3(BJ)": -84.3, "r²SCAN-D4": -109.9}, {"member": "Ru(cymene) + Cl2 → Ru(cymene)Cl2 (cymene is p-cymene, C10H14) (Ru(cymene) as a triplet)", "ωB97M-V": -511.7, "PW6B95-D3(BJ)": -516.0, "PBE0-D3(BJ)": -518.0, "r²SCAN-D4": -553.4}, {"member": "Ru(cymene) + GeH4 → RuH(cymene)(GeH3) (cymene is p-cymene, C10H14) (Ru(cymene) as a triplet)", "note": "Its own record has doubts. ", "ωB97M-V": -187.0, "PW6B95-D3(BJ)": -186.5, "PBE0-D3(BJ)": -192.2, "r²SCAN-D4": -209.5}, {"member": "Ru(cymene) + H2 → RuH2(cymene) (cymene is p-cymene, C10H14) (Ru(cymene) as a triplet)", "note": "Its own record has doubts.", "ωB97M-V": -138.6, "PW6B95-D3(BJ)": -131.7, "PBE0-D3(BJ)": -139.7, "r²SCAN-D4": -158.9}, {"member": "Ru(cymene) + H2O → RuH(cymene)(OH) (cymene is p-cymene, C10H14) (Ru(cymene) as a triplet)", "note": "Its own record has doubts.", "ωB97M-V": -158.1, "PW6B95-D3(BJ)": -157.8, "PBE0-D3(BJ)": -158.5, "r²SCAN-D4": -197.4}, {"member": "Ru(cymene) + H2S → RuH(cymene)(SH) (cymene is p-cymene, C10H14) (Ru(cymene) as a triplet)", "note": "Its own record has doubts.", "ωB97M-V": -236.4, "PW6B95-D3(BJ)": -241.9, "PBE0-D3(BJ)": -249.1, "r²SCAN-D4": -279.8}, {"member": "Ru(cymene) + HBr → RuH(cymene)Br (cymene is p-cymene, C10H14) (Ru(cymene) as a triplet)", "note": "Its own record has doubts.", "ωB97M-V": -258.2, "PW6B95-D3(BJ)": -260.8, "PBE0-D3(BJ)": -263.6, "r²SCAN-D4": -289.3}, {"member": "Ru(cymene) + HCl → RuH(cymene)Cl (cymene is p-cymene, C10H14) (Ru(cymene) as a triplet)", "note": "Its own record has doubts.", "ωB97M-V": -238.5, "PW6B95-D3(BJ)": -240.4, "PBE0-D3(BJ)": -242.5, "r²SCAN-D4": -271.7}, {"member": "Ru(cymene) + HF → RuH(cymene)F (cymene is p-cymene, C10H14) (Ru(cymene) as a triplet)", "note": "Its own record has doubts.", "ωB97M-V": -171.4, "PW6B95-D3(BJ)": -171.7, "PBE0-D3(BJ)": -168.7, "r²SCAN-D4": -210.1}, {"member": "Ru(cymene) + HI → RuH(cymene)I (cymene is p-cymene, C10H14) (Ru(cymene) as a triplet)", "note": "Its own record has doubts.", "ωB97M-V": -269.9, "PW6B95-D3(BJ)": -274.6, "PBE0-D3(BJ)": -279.2, "r²SCAN-D4": -303.4}, {"member": "Ru(cymene) + N2H4 → Ru(cymene)(NH2)2 (cymene is p-cymene, C10H14) (Ru(cymene) as a triplet)", "note": "Its own record has doubts.", "ωB97M-V": -320.0, "PW6B95-D3(BJ)": -328.5, "PBE0-D3(BJ)": -330.0, "r²SCAN-D4": -380.7}, {"member": "Ru(cymene) + NH3 → RuH(cymene)(NH2) (cymene is p-cymene, C10H14) (Ru(cymene) as a triplet)", "note": "Its own record has doubts.", "ωB97M-V": -163.7, "PW6B95-D3(BJ)": -164.6, "PBE0-D3(BJ)": -169.6, "r²SCAN-D4": -205.0}, {"member": "Ru(cymene) + PH3 → RuH(cymene)(PH2) (cymene is p-cymene, C10H14) (Ru(cymene) as a triplet)", "note": "Its own record has doubts.", "ωB97M-V": -211.6, "PW6B95-D3(BJ)": -219.8, "PBE0-D3(BJ)": -231.0, "r²SCAN-D4": -262.4}, {"member": "Ru(cymene) + SiH2Cl2 → Ru(SiH2Cl)(cymene)Cl (cymene is p-cymene, C10H14) (Ru(cymene) as a triplet)", "note": "Its own record has doubts. ", "ωB97M-V": -214.2, "PW6B95-D3(BJ)": -220.7, "PBE0-D3(BJ)": -224.6, "r²SCAN-D4": -245.2}, {"member": "Ru(cymene) + SiH2Cl2 → RuH(SiHCl2)(cymene) (cymene is p-cymene, C10H14) (Ru(cymene) as a triplet)", "note": "Its own record has doubts.", "ωB97M-V": -257.3, "PW6B95-D3(BJ)": -259.3, "PBE0-D3(BJ)": -263.6, "r²SCAN-D4": -282.6}, {"member": "Ru(cymene) + SiH4 → RuH(cymene)(SiH3) (cymene is p-cymene, C10H14) (Ru(cymene) as a triplet)", "note": "Its own record has doubts.", "ωB97M-V": -229.0, "PW6B95-D3(BJ)": -225.6, "PBE0-D3(BJ)": -238.0, "r²SCAN-D4": -261.0}], "agreement": {"margin": 4.0, "all methods": {"on_each_member's_sign": {"agree": 17, "disagree": 0}, "on_each_pair's_order": {"agree": 128, "disagree": 0, "too_close_to_tell": 8}}, "PW6B95-D3(BJ) against ωB97M-V": {"on_each_member's_sign": {"agree": 17, "disagree": 0}, "on_each_pair's_order": {"agree": 132, "disagree": 0, "too_close_to_tell": 4}, "mean_difference": -1.76, "mean_absolute_difference_as_percent_of_the_mean_size": 1.6, "mean_absolute_difference_in_changes_between_members_as_percent_of_their_mean_size": 5.2}, "PBE0-D3(BJ) against ωB97M-V": {"on_each_member's_sign": {"agree": 17, "disagree": 0}, "on_each_pair's_order": {"agree": 131, "disagree": 0, "too_close_to_tell": 5}, "mean_difference": -6.26, "mean_absolute_difference_as_percent_of_the_mean_size": 2.9, "mean_absolute_difference_in_changes_between_members_as_percent_of_their_mean_size": 6.2}, "r²SCAN-D4 against ωB97M-V": {"on_each_member's_sign": {"agree": 17, "disagree": 0}, "on_each_pair's_order": {"agree": 129, "disagree": 0, "too_close_to_tell": 7}, "mean_difference": -36.2, "mean_absolute_difference_as_percent_of_the_mean_size": 16.2, "mean_absolute_difference_in_changes_between_members_as_percent_of_their_mean_size": 12.1}}}, {"quantity": "the enthalpy of the fastest path's highest saddle over the free reactants at 298 K, in kJ/mol", "methods_and_checks": ["Single points in def2-TZVPD in PySCF, on ωB97X-D3(BJ) structures (or in a few cases ωB97X-V's) that the learned potential OrbMol-v2 proposed, with harmonic thermal terms. Each is one reaction of free molecules in the gas, which was listed by rule, and the pair may react faster in another way. Against measurements on small molecules, ωB97M-V missed three of our five marks. Its reaction enthalpies are off by 7 kJ/mol on average (8%) in 27 cases with no transition metal, which passed, and by 20 (24%) in 14 with one, which missed. Its 16 rates of abstraction are off threefold on average, which passed. Its 12 other rates are off twentyfold, and their changes between like cases by 106%, which missed. The worst are its only two of transition metals: Ti(NMe2)4 with NH3 is ten million times too slow, for no known reason, and Fe(CO)4 with H2, which changes spin, 20,000 times too fast. Its 20 activation energies are off by 7 kJ/mol (42%), which missed. In that order CCSD(T), which lacks that Ti case, is off by 6%, 16%, elevenfold, eightfold and 21%. Four more cases have no calculated rate. Nearly all the rates are of silanes and germanes, and none is of Mo, W, Ru, Rh or Ir, nor of an exchange between centres, a silylation, an addition to an oxo or a transfer of O."], "members": [{"member": "Ru(cymene) + CH3OH → RuH(cymene)(CH3O) (cymene is p-cymene, C10H14) (Ru(cymene) as a triplet)", "note": "Its own record has doubts.", "ωB97M-V": -7.1, "PW6B95-D3(BJ)": -10.2, "PBE0-D3(BJ)": -12.4, "r²SCAN-D4": -42.8}, {"member": "Ru(cymene) + H2O → RuH(cymene)(OH) (cymene is p-cymene, C10H14) (Ru(cymene) as a triplet)", "note": "Its own record has doubts.", "ωB97M-V": 37.3, "PW6B95-D3(BJ)": 34.6, "PBE0-D3(BJ)": 27.2, "r²SCAN-D4": -9.3}, {"member": "Ru(cymene) + H2S → RuH(cymene)(SH) (cymene is p-cymene, C10H14) (Ru(cymene) as a triplet)", "note": "Its own record has doubts.", "ωB97M-V": -82.4, "PW6B95-D3(BJ)": -85.5, "PBE0-D3(BJ)": -94.7, "r²SCAN-D4": -108.8}, {"member": "Ru(cymene) + HF → RuH(cymene)F (cymene is p-cymene, C10H14) (Ru(cymene) as a triplet)", "note": "Its own record has doubts.", "ωB97M-V": 27.1, "PW6B95-D3(BJ)": 26.0, "PBE0-D3(BJ)": 20.8, "r²SCAN-D4": -13.6}, {"member": "Ru(cymene) + NH3 → RuH(cymene)(NH2) (cymene is p-cymene, C10H14) (Ru(cymene) as a triplet)", "note": "Its own record has doubts.", "ωB97M-V": 13.9, "PW6B95-D3(BJ)": 10.9, "PBE0-D3(BJ)": 0.0, "r²SCAN-D4": -30.7}], "agreement": {"margin": 4.0, "all methods": {"on_each_member's_sign": {"agree": 2, "disagree": 3}, "on_each_pair's_order": {"agree": 10, "disagree": 0}}, "PW6B95-D3(BJ) against ωB97M-V": {"on_each_member's_sign": {"agree": 5, "disagree": 0}, "on_each_pair's_order": {"agree": 10, "disagree": 0}, "mean_difference": -2.6, "mean_absolute_difference_as_percent_of_the_mean_size": 7.7, "mean_absolute_difference_in_changes_between_members_as_percent_of_their_mean_size": 1.6}, "PBE0-D3(BJ) against ωB97M-V": {"on_each_member's_sign": {"agree": 4, "disagree": 0, "too_close_to_tell": 1}, "on_each_pair's_order": {"agree": 10, "disagree": 0}, "mean_difference": -9.58, "mean_absolute_difference_as_percent_of_the_mean_size": 28.5, "mean_absolute_difference_in_changes_between_members_as_percent_of_their_mean_size": 8.5}, "r²SCAN-D4 against ωB97M-V": {"on_each_member's_sign": {"agree": 2, "disagree": 3}, "on_each_pair's_order": {"agree": 10, "disagree": 0}, "mean_difference": -38.8, "mean_absolute_difference_as_percent_of_the_mean_size": 115.6, "mean_absolute_difference_in_changes_between_members_as_percent_of_their_mean_size": 18.0}}}]}